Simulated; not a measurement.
{"series": "Wet etching by water, helped by H₃PO₄, with 3 further water molecules: Si(OH)₃ bound to a precursor's leftover group", "what_changes": "the group that leaves", "about": "These values are gathered from the members' own records, and the series may have further members that aren't given here. A pair of members is compared in the methods that have both. The methods disagree on it if two put it in opposite orders, each by more than any stated margin, and it's otherwise too close to tell if one is within that margin. Signs are counted likewise. A percentage is null where the mean size is within the margin. Agreement between methods doesn't show that they're right.", "quantities": [{"quantity": "the free-energy barrier at 25 °C, in kJ/mol, as the largest rise from the separate reactants, their complex or an intermediate", "methods_and_checks": ["Each cluster is a free molecule, whose name gives the bond that breaks after a dash, or as atoms 1 and 2 of its SMILES, and one step's rate isn't a film's etch rate. The functionals' values are def2-TZVPD single points by PySCF 2.15.1, in SMD water unless another continuum is named, on B3LYP-D4's structures, which a learned potential proposed, and with B3LYP-D4's vibrations. Any CCSD(T) is Psi4 1.11's DLPNO, with MP2's correction to the basis limit and ωB97M-V's solvation. The separate reactants are the cluster alone, and the etchant with its waters, each at 1 mol/L but for water, which is pure. Every method's barrier is along the path whose top is the lowest found by ωB97M-V, though it may start from a minimum beside that path, and every method's highest free energy is on that same path, which needn't be the lowest by the other methods. These calculations missed their check against measurements. ωB97M-V's barriers are 13 kJ/mol (17%) off on average for molecules in water, and order 49 of 53 clearly different pairs rightly, but its differences are about as far off as the measured ones are large. Against films' etch rates it's 27 kJ/mol (30%) off for Si, Ge and their compounds, and 44 (54%) too low for metals' oxides. It orders only 24 of 35 clear pairs of films rightly, and wrongly makes nitride faster than silica in dilute HF, and Ge slower than Si in H₂O₂.", "Water's own path also runs in such a bath, so a barrier above water's doesn't mean that this etchant slows the step."], "members": [{"member": "Si(OH)₃–OH", "note": "Associative.", "ωB97M-V": 78.7, "PBE0-D3(BJ)": 75.7, "r²SCAN-D4": 68.1, "LC-ωPBE-D3(BJ)": 77.4, "ωB97M-V in C-PCM": 94.2}, {"member": "Si(OH)₃–OCH₃", "note": "Associative.", "ωB97M-V": 69.4, "PBE0-D3(BJ)": 65.8, "r²SCAN-D4": 57.1, "LC-ωPBE-D3(BJ)": 69.5, "ωB97M-V in C-PCM": 73.9}, {"member": "Si(OH)₃–OC₂H₅", "note": "Associative.", "ωB97M-V": 66.3, "PBE0-D3(BJ)": 67.3, "r²SCAN-D4": 60.7, "LC-ωPBE-D3(BJ)": 68.5, "ωB97M-V in C-PCM": 71.3}, {"member": "Si(OH)₃–OC(O)CH₃", "note": "Associative.", "ωB97M-V": 51.7, "PBE0-D3(BJ)": 39.6, "r²SCAN-D4": 35.7, "LC-ωPBE-D3(BJ)": 47.6, "ωB97M-V in C-PCM": 51.4}], "agreement": {"margin": 4.0, "all methods": {"on_each_member's_sign": {"agree": 4, "disagree": 0}, "on_each_pair's_order": {"agree": 5, "disagree": 0, "too_close_to_tell": 1}}, "PBE0-D3(BJ) against ωB97M-V": {"on_each_member's_sign": {"agree": 4, "disagree": 0}, "on_each_pair's_order": {"agree": 5, "disagree": 0, "too_close_to_tell": 1}, "mean_difference": -4.43, "mean_absolute_difference_as_percent_of_the_mean_size": 7.4, "mean_absolute_difference_in_changes_between_members_as_percent_of_their_mean_size": 47.4}, "r²SCAN-D4 against ωB97M-V": {"on_each_member's_sign": {"agree": 4, "disagree": 0}, "on_each_pair's_order": {"agree": 5, "disagree": 0, "too_close_to_tell": 1}, "mean_difference": -11.1, "mean_absolute_difference_as_percent_of_the_mean_size": 16.7, "mean_absolute_difference_in_changes_between_members_as_percent_of_their_mean_size": 39.1}, "LC-ωPBE-D3(BJ) against ωB97M-V": {"on_each_member's_sign": {"agree": 4, "disagree": 0}, "on_each_pair's_order": {"agree": 5, "disagree": 0, "too_close_to_tell": 1}, "mean_difference": -0.775, "mean_absolute_difference_as_percent_of_the_mean_size": 2.9, "mean_absolute_difference_in_changes_between_members_as_percent_of_their_mean_size": 24.1}, "ωB97M-V in C-PCM against ωB97M-V": {"on_each_member's_sign": {"agree": 4, "disagree": 0}, "on_each_pair's_order": {"agree": 5, "disagree": 0, "too_close_to_tell": 1}, "mean_difference": 6.17, "mean_absolute_difference_as_percent_of_the_mean_size": 9.5, "mean_absolute_difference_in_changes_between_members_as_percent_of_their_mean_size": 57.0}}}, {"quantity": "the path's highest free energy above the separate reactants at 25 °C, in kJ/mol", "methods_and_checks": ["Each cluster is a free molecule, whose name gives the bond that breaks after a dash, or as atoms 1 and 2 of its SMILES, and one step's rate isn't a film's etch rate. The functionals' values are def2-TZVPD single points by PySCF 2.15.1, in SMD water unless another continuum is named, on B3LYP-D4's structures, which a learned potential proposed, and with B3LYP-D4's vibrations. Any CCSD(T) is Psi4 1.11's DLPNO, with MP2's correction to the basis limit and ωB97M-V's solvation. The separate reactants are the cluster alone, and the etchant with its waters, each at 1 mol/L but for water, which is pure. Every method's barrier is along the path whose top is the lowest found by ωB97M-V, though it may start from a minimum beside that path, and every method's highest free energy is on that same path, which needn't be the lowest by the other methods. These calculations missed their check against measurements. ωB97M-V's barriers are 13 kJ/mol (17%) off on average for molecules in water, and order 49 of 53 clearly different pairs rightly, but its differences are about as far off as the measured ones are large. Against films' etch rates it's 27 kJ/mol (30%) off for Si, Ge and their compounds, and 44 (54%) too low for metals' oxides. It orders only 24 of 35 clear pairs of films rightly, and wrongly makes nitride faster than silica in dilute HF, and Ge slower than Si in H₂O₂.", "Water's own path also runs in such a bath, so a barrier above water's doesn't mean that this etchant slows the step."], "members": [{"member": "Si(OH)₃–OH", "ωB97M-V": 78.7, "PBE0-D3(BJ)": 75.7, "r²SCAN-D4": 68.1, "LC-ωPBE-D3(BJ)": 77.4, "ωB97M-V in C-PCM": 94.2}, {"member": "Si(OH)₃–OCH₃", "ωB97M-V": 69.4, "PBE0-D3(BJ)": 65.8, "r²SCAN-D4": 57.1, "LC-ωPBE-D3(BJ)": 69.5, "ωB97M-V in C-PCM": 73.9}, {"member": "Si(OH)₃–OC₂H₅", "ωB97M-V": 66.3, "PBE0-D3(BJ)": 67.3, "r²SCAN-D4": 60.7, "LC-ωPBE-D3(BJ)": 68.5, "ωB97M-V in C-PCM": 71.3}, {"member": "Si(OH)₃–OC(O)CH₃", "ωB97M-V": 51.7, "PBE0-D3(BJ)": 39.6, "r²SCAN-D4": 35.7, "LC-ωPBE-D3(BJ)": 47.6, "ωB97M-V in C-PCM": 51.4}], "agreement": {"margin": 4.0, "all methods": {"on_each_member's_sign": {"agree": 4, "disagree": 0}, "on_each_pair's_order": {"agree": 5, "disagree": 0, "too_close_to_tell": 1}}, "PBE0-D3(BJ) against ωB97M-V": {"on_each_member's_sign": {"agree": 4, "disagree": 0}, "on_each_pair's_order": {"agree": 5, "disagree": 0, "too_close_to_tell": 1}, "mean_difference": -4.43, "mean_absolute_difference_as_percent_of_the_mean_size": 7.4, "mean_absolute_difference_in_changes_between_members_as_percent_of_their_mean_size": 47.4}, "r²SCAN-D4 against ωB97M-V": {"on_each_member's_sign": {"agree": 4, "disagree": 0}, "on_each_pair's_order": {"agree": 5, "disagree": 0, "too_close_to_tell": 1}, "mean_difference": -11.1, "mean_absolute_difference_as_percent_of_the_mean_size": 16.7, "mean_absolute_difference_in_changes_between_members_as_percent_of_their_mean_size": 39.1}, "LC-ωPBE-D3(BJ) against ωB97M-V": {"on_each_member's_sign": {"agree": 4, "disagree": 0}, "on_each_pair's_order": {"agree": 5, "disagree": 0, "too_close_to_tell": 1}, "mean_difference": -0.775, "mean_absolute_difference_as_percent_of_the_mean_size": 2.9, "mean_absolute_difference_in_changes_between_members_as_percent_of_their_mean_size": 24.1}, "ωB97M-V in C-PCM against ωB97M-V": {"on_each_member's_sign": {"agree": 4, "disagree": 0}, "on_each_pair's_order": {"agree": 5, "disagree": 0, "too_close_to_tell": 1}, "mean_difference": 6.17, "mean_absolute_difference_as_percent_of_the_mean_size": 9.5, "mean_absolute_difference_in_changes_between_members_as_percent_of_their_mean_size": 57.0}}}]}